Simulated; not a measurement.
{"formula": "Ca2Zn7F18", "space_group": "P-1", "property": "effective masses", "method": {"name": "r²SCAN without spin–orbit coupling or phonons, as the bare bands' conductivity masses, averaged over each edge's carriers at 300 K", "program": "The DFT code and BoltzTraP2 26.3.1", "known_error": "We have no test on bands as narrow as its holes', whose masses depend strongly on the functional, and whose real carriers often hop as small polarons, while in our tests the electrons' masses of 12 semiconductors were 8% off HSE06's."}, "notes": ["A carrier's mass is the harmonic mean over directions.", "The distance to the next band is the least at one k-point, among the states within 0.1 eV of the edge.", "Coordinates of k are in the reciprocal axes of the conventional cell.", "The remaining notes are on the crystal's structure and ground state.", "The gap of a halide in r²SCAN is typically 25 to 35% too narrow, by our tests."], "structure": {"cell": {"a": 6.643, "b": 7.16, "c": 7.447, "alpha": 92.78, "beta": 96.27, "gamma": 112.72}, "sites": [["Ca", "2i", 0.3408, 0.7614, 0.1357], ["Zn", "1a", 0, 0, 0], ["Zn", "2i", 0.1992, 0.3765, 0.7249], ["Zn", "2i", 0.205, 0.8619, 0.6663], ["Zn", "2i", 0.3818, 0.2947, 0.3711], ["F", "2i", 0.027, 0.2653, 0.9229], ["F", "2i", 0.0754, 0.1341, 0.2616], ["F", "2i", 0.105, 0.7522, 0.4151], ["F", "2i", 0.2019, 0.6428, 0.8272], ["F", "2i", 0.3042, 0.165, 0.619], ["F", "2i", 0.3114, 0.5161, 0.503], ["F", "2i", 0.3123, 0.0368, 0.951], ["F", "2i", 0.4597, 0.4955, 0.1791], ["F", "2i", 0.4712, 0.0694, 0.3131]], "relaxed_in": "r²SCAN", "starting_structure": "a guess, made by putting other elements into another crystal's structure, and relaxing or resizing it with learned potentials"}, "values": {"electron_mass_mₑ": 0.51, "electron_masses_by_direction_mₑ": {"at 13° from [101]": 0.53, "across that direction": 0.5}, "electron_density_of_states_mass_mₑ": 0.51, "effective_density_of_conduction_states_at_300_K_per_cm3": 9e+18, "conduction_bottom_at": "Γ", "distance_to_the_next_conduction_band_eV": 2.65, "hole_mass_mₑ": 11, "hole_masses_by_direction_mₑ": {"at 7° from b": 6.7, "at 4° from the normal to the ab plane": 12, "at 10° from the normal to the bc plane": 21}, "hole_density_of_states_mass_mₑ": 11, "effective_density_of_valence_states_at_300_K_per_cm3": 8.8e+20, "valence_top_at": "zone-boundary point k = (0.5, 0, 0)", "distance_to_the_next_valence_band_eV": 0.02}, "ground_state": {"method": "r²SCAN", "program": "dft", "energy_above_hull_meV_per_atom": 61, "magnetic_order": "none"}, "run_times": {"this_property": ["r²SCAN single point with band energies, 5 runs (27 atoms, 36 k-points): from 18 s (bands at 91 k-points) to 32 s (bands at 320 k-points) on 16 vCPUs (AMD EPYC), summing to 2.2 min.", "BoltzTraP2, band interpolation and Boltzmann transport (27 atoms, 9 bands, 616 irreducible k-points): 11 s on 4 vCPUs (AMD EPYC).", "Together these used 36 vCPU-minutes."]}}